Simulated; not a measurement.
{"series": "Thermal ALD from Ru3(CO)12 and Al(CH3)3 and then H2", "what_changes": "the film or its face", "about": "These values are gathered from the members' own records, and the series may have further members that aren't given here. A pair of members is compared in the methods that have both. The methods disagree on it if two put it in opposite orders, each by more than any stated margin, and it's otherwise too close to tell if one is within that margin. Signs are counted likewise. A percentage is null where the mean size is within the margin. Agreement between methods doesn't show that they're right.", "quantities": [{"quantity": "the lowest temperature at which the precursor by itself goes on depositing its metal, or a carbide, nitride, oxide or phosphide of it, in K", "methods_and_checks": ["Our own mean-field simulations of thermal ALD on one face of the film, every 25 °C from 50 to 650 °C, with rate constants from plane-wave DFT: rev-vdW-DF2's structures and vibrations, and each functional's single points. Doses are 10 Pa of the precursor for 2 s and 100 Pa of each co-reactant for 10 s. optB88-vdW is close kin to rev-vdW-DF2, and RPBE has no dispersion, which can give a molecule a false barrier to landing. The model has only the film's own surface and buries free carbon only where a quantity says so, so it can miss the decomposition that ends a real window. It assumes that by-products never return, so that an uphill cycle can run, that a dose of Si or B limits itself, and that just one layer of a compound film can react in a cycle, and mixes freely. It also assumes that H and a co-reactant's own species don't crowd the precursor's, though in DFT's layers they do. Many windows rest on that, so a note gives rev-vdW-DF2's value with shared crowding where it differs. Each cycle has its own list of steps, whose choice can change a carbon-bearing precursor's growth hundreds of times, and decide whether there is any. A full layer can jam, since a step's products need their whole size in it, which can give a false lack of growth. Growth can be very sensitive to those sizes: making one residue 7% smaller cut one cycle's a hundredfold, and giving fragments that differ only in H their own sizes, in place of one, moved some onsets by over 200 K, in several functionals alike. Growth counts as the film's where it's near its composition, the precursor doesn't go on depositing with its residues, and no one foreign solid stays favoured, with over one atom a nm² of its foreign elements on the face, through all the doses (in unlimited growth, the precursor's) of the last cycle, or of most of the last ones where they swing. One usually is after some dose, so a real film may be impure. Growth doesn't count as self-limited where a longer dose of the precursor, or of a co-reactant with Al or Zn, was found to raise the deposit steeply, to several layers. All four functionals put every checked deposition from a halide, a carbonyl or RuO4 too far uphill, by about half of its enthalpy's mean size, so a lack of growth, or etching, may be false even where they agree. This model missed our pass mark against published processes (70% of each outcome right, and temperatures within 50 K, better than guessing their median and 75% in order). So did an earlier version, whose cases guided its changes. It ran at its own doses, on flat faces, and is fitted to no case, but wasn't built blind to any. Growth counted, self-limited or not, at any temperature that the paper tried, unless one foreign solid stayed favoured. The figures are rev-vdW-DF2's. Its new cases are too few for a pass. Of 6 processes that grew the metal, it grew it in 3, but all of those are just old cases with one more dose. In 6 that grew an oxide or a nitride, it grew no metal, but nothing else either. For 7 precursors, its temperatures of decomposition were a mean 219 K from the published ones (42% of the absolute temperature; +162 K with its sign), or 120 K (23%; +40 K) if their carbon can become graphite, against 85 K for guessing their median. Many of the published ones are only upper bounds, and one is disputed. On the old cases, which are no test of the changes, it grew the metal in 19 of the 24 that did (RPBE in 4, and rev-vdW-DF2 in 2 if every adsorbate crowds every other), and wrongly in 3 of the 11 that didn't. It was off by 78 K (16%; +58 K) in 18 lowest reported temperatures of growth, against 47 K for guessing, and by 267 K (50%; +255 K) in 8 of decomposition, or 126 K (24%; +37 K) with graphite, against 86 K. Temperatures outside 50 to 650 °C count as those ends, and without graphite 9 of the 15 precursors didn't decompose below 650 °C. Most of the processes that grew the metal burn the ligands of Ru, Rh or Ir, and none confirms the model's growth from a chloride, or of a silicide or an aluminide. The model also missed our pass mark on published processes for Co, Cu, Ni, Pt, W and four nitrides, with no silicide or aluminide among them. They were listed beforehand, but the model was then changed after runs on closely related cycles, and a few weren't calculated. In rev-vdW-DF2 it grew the metal in 13 of 15 that did (7 if every adsorbate crowds every other, and 4 in RPBE), though two of those were only a Cu precursor's own decomposition. The count stayed at 13 until more of nitrogen's steps were added, which made it 14, but that came after these results had been seen, so the gain is no test. It grew the metal in just 2 of 12 more that had been set aside as poorer tests. It grew a conducting nitride in 2 of 10 that did, and only from 450 °C. Of 28 that gave an oxide, another nitride or nothing, it wrongly grew the conductor in 11 (4 with that crowding), and nothing in 14. With O₂ or O₃ as the only co-reactant, all 12 processes of Co, Cu, Ni and W really gave oxides, but it gave the metal in 7. It was off by a mean 122 K (23% of the absolute temperature; +89 K with its sign) in 11 lowest reported temperatures of growth, most of all on the nitrides, against 79 K for guessing their median. In 11 temperatures of decomposition, many only bounds and none on Cu or Ni, it was off by 264 K (51%; +264 K), or 135 K (26%; +84 K) with graphite, against 66 K. Those figures count as 650 °C the 2 that didn't grow below that, and the 7 that didn't decompose (1 with graphite)."], "members": [{"member": "RuAl(100)", "note": "Any metal from the precursor by itself grows at this compound face's rates, though it would soon cover the face, so such growth may be false. The precursor's carbon has no sink in the model's main runs, so any that stays shuts the face, and limits the growth by assumption. A lack of deposition by the precursor alone, or a window's upper end, is therefore no sign that it's stable. In the other limit, if its carbon can also become graphite with no barrier, which may be too easy, the precursor alone first goes on depositing at 425 °C in rev-vdW-DF2. Only bare C atoms and chains become graphite, so any other fragments can jam the face, and delay that by over 100 K.", "rev-vdW-DF2": 698.0, "r²SCAN+rVV10": 773.0, "optB88-vdW": 698.0, "RPBE": 798.0}, {"member": "RuAl(110)", "note": "Perhaps lower in RPBE. Any metal from the precursor by itself grows at this compound face's rates, though it would soon cover the face, so such growth may be false. The precursor's carbon has no sink in the model's main runs, so any that stays shuts the face, and limits the growth by assumption. A lack of deposition by the precursor alone, or a window's upper end, is therefore no sign that it's stable. In the other limit, if its carbon can also become graphite with no barrier, which may be too easy, the precursor alone first goes on depositing at 150 °C in rev-vdW-DF2. Only bare C atoms and chains become graphite, so any other fragments can jam the face, and delay that by over 100 K.", "rev-vdW-DF2": 423.0, "r²SCAN+rVV10": 473.0, "optB88-vdW": 398.0, "RPBE": 323.0}], "agreement": {"margin": 25.0, "all methods but RPBE": {"on_each_member's_sign": {"agree": 2, "disagree": 0}, "on_each_pair's_order": {"agree": 1, "disagree": 0}}, "all methods": {"on_each_member's_sign": {"agree": 2, "disagree": 0}, "on_each_pair's_order": {"agree": 1, "disagree": 0}}, "r²SCAN+rVV10 against rev-vdW-DF2": {"on_each_member's_sign": {"agree": 2, "disagree": 0}, "on_each_pair's_order": {"agree": 1, "disagree": 0}, "mean_difference": 62.5, "mean_absolute_difference_as_percent_of_the_mean_size": 11.2, "mean_absolute_difference_in_changes_between_members_as_percent_of_their_mean_size": 9.1}, "optB88-vdW against rev-vdW-DF2": {"on_each_member's_sign": {"agree": 2, "disagree": 0}, "on_each_pair's_order": {"agree": 1, "disagree": 0}, "mean_difference": -12.5, "mean_absolute_difference_as_percent_of_the_mean_size": 2.2, "mean_absolute_difference_in_changes_between_members_as_percent_of_their_mean_size": 9.1}, "RPBE against rev-vdW-DF2": {"on_each_member's_sign": {"agree": 2, "disagree": 0}, "on_each_pair's_order": {"agree": 1, "disagree": 0}, "mean_difference": 0.0, "mean_absolute_difference_as_percent_of_the_mean_size": 17.8, "mean_absolute_difference_in_changes_between_members_as_percent_of_their_mean_size": 72.7}}}, {"quantity": "the lowest temperature at which the precursor by itself goes on depositing if its carbon can also become graphite with no barrier, in K", "methods_and_checks": ["Our own mean-field simulations of thermal ALD on one face of the film, every 25 °C from 50 to 650 °C, with rate constants from plane-wave DFT: rev-vdW-DF2's structures and vibrations, and each functional's single points. Doses are 10 Pa of the precursor for 2 s and 100 Pa of each co-reactant for 10 s. optB88-vdW is close kin to rev-vdW-DF2, and RPBE has no dispersion, which can give a molecule a false barrier to landing. The model has only the film's own surface and buries free carbon only where a quantity says so, so it can miss the decomposition that ends a real window. It assumes that by-products never return, so that an uphill cycle can run, that a dose of Si or B limits itself, and that just one layer of a compound film can react in a cycle, and mixes freely. It also assumes that H and a co-reactant's own species don't crowd the precursor's, though in DFT's layers they do. Many windows rest on that, so a note gives rev-vdW-DF2's value with shared crowding where it differs. Each cycle has its own list of steps, whose choice can change a carbon-bearing precursor's growth hundreds of times, and decide whether there is any. A full layer can jam, since a step's products need their whole size in it, which can give a false lack of growth. Growth can be very sensitive to those sizes: making one residue 7% smaller cut one cycle's a hundredfold, and giving fragments that differ only in H their own sizes, in place of one, moved some onsets by over 200 K, in several functionals alike. Growth counts as the film's where it's near its composition, the precursor doesn't go on depositing with its residues, and no one foreign solid stays favoured, with over one atom a nm² of its foreign elements on the face, through all the doses (in unlimited growth, the precursor's) of the last cycle, or of most of the last ones where they swing. One usually is after some dose, so a real film may be impure. Growth doesn't count as self-limited where a longer dose of the precursor, or of a co-reactant with Al or Zn, was found to raise the deposit steeply, to several layers. All four functionals put every checked deposition from a halide, a carbonyl or RuO4 too far uphill, by about half of its enthalpy's mean size, so a lack of growth, or etching, may be false even where they agree. This model missed our pass mark against published processes (70% of each outcome right, and temperatures within 50 K, better than guessing their median and 75% in order). So did an earlier version, whose cases guided its changes. It ran at its own doses, on flat faces, and is fitted to no case, but wasn't built blind to any. Growth counted, self-limited or not, at any temperature that the paper tried, unless one foreign solid stayed favoured. The figures are rev-vdW-DF2's. Its new cases are too few for a pass. Of 6 processes that grew the metal, it grew it in 3, but all of those are just old cases with one more dose. In 6 that grew an oxide or a nitride, it grew no metal, but nothing else either. For 7 precursors, its temperatures of decomposition were a mean 219 K from the published ones (42% of the absolute temperature; +162 K with its sign), or 120 K (23%; +40 K) if their carbon can become graphite, against 85 K for guessing their median. Many of the published ones are only upper bounds, and one is disputed. On the old cases, which are no test of the changes, it grew the metal in 19 of the 24 that did (RPBE in 4, and rev-vdW-DF2 in 2 if every adsorbate crowds every other), and wrongly in 3 of the 11 that didn't. It was off by 78 K (16%; +58 K) in 18 lowest reported temperatures of growth, against 47 K for guessing, and by 267 K (50%; +255 K) in 8 of decomposition, or 126 K (24%; +37 K) with graphite, against 86 K. Temperatures outside 50 to 650 °C count as those ends, and without graphite 9 of the 15 precursors didn't decompose below 650 °C. Most of the processes that grew the metal burn the ligands of Ru, Rh or Ir, and none confirms the model's growth from a chloride, or of a silicide or an aluminide. The model also missed our pass mark on published processes for Co, Cu, Ni, Pt, W and four nitrides, with no silicide or aluminide among them. They were listed beforehand, but the model was then changed after runs on closely related cycles, and a few weren't calculated. In rev-vdW-DF2 it grew the metal in 13 of 15 that did (7 if every adsorbate crowds every other, and 4 in RPBE), though two of those were only a Cu precursor's own decomposition. The count stayed at 13 until more of nitrogen's steps were added, which made it 14, but that came after these results had been seen, so the gain is no test. It grew the metal in just 2 of 12 more that had been set aside as poorer tests. It grew a conducting nitride in 2 of 10 that did, and only from 450 °C. Of 28 that gave an oxide, another nitride or nothing, it wrongly grew the conductor in 11 (4 with that crowding), and nothing in 14. With O₂ or O₃ as the only co-reactant, all 12 processes of Co, Cu, Ni and W really gave oxides, but it gave the metal in 7. It was off by a mean 122 K (23% of the absolute temperature; +89 K with its sign) in 11 lowest reported temperatures of growth, most of all on the nitrides, against 79 K for guessing their median. In 11 temperatures of decomposition, many only bounds and none on Cu or Ni, it was off by 264 K (51%; +264 K), or 135 K (26%; +84 K) with graphite, against 66 K. Those figures count as 650 °C the 2 that didn't grow below that, and the 7 that didn't decompose (1 with graphite)."], "members": [{"member": "RuAl(100)", "note": "Any metal from the precursor by itself grows at this compound face's rates, though it would soon cover the face, so such growth may be false. The precursor's carbon has no sink in the model's main runs, so any that stays shuts the face, and limits the growth by assumption. A lack of deposition by the precursor alone, or a window's upper end, is therefore no sign that it's stable. In the other limit, if its carbon can also become graphite with no barrier, which may be too easy, the precursor alone first goes on depositing at 425 °C in rev-vdW-DF2. Only bare C atoms and chains become graphite, so any other fragments can jam the face, and delay that by over 100 K.", "rev-vdW-DF2": 698.0, "r²SCAN+rVV10": 773.0, "optB88-vdW": 698.0, "RPBE": 798.0}, {"member": "RuAl(110)", "note": "Perhaps lower in RPBE. Any metal from the precursor by itself grows at this compound face's rates, though it would soon cover the face, so such growth may be false. The precursor's carbon has no sink in the model's main runs, so any that stays shuts the face, and limits the growth by assumption. A lack of deposition by the precursor alone, or a window's upper end, is therefore no sign that it's stable. In the other limit, if its carbon can also become graphite with no barrier, which may be too easy, the precursor alone first goes on depositing at 150 °C in rev-vdW-DF2. Only bare C atoms and chains become graphite, so any other fragments can jam the face, and delay that by over 100 K.", "rev-vdW-DF2": 423.0, "r²SCAN+rVV10": 473.0, "optB88-vdW": 398.0, "RPBE": 323.0}], "agreement": {"margin": 25.0, "all methods but RPBE": {"on_each_member's_sign": {"agree": 2, "disagree": 0}, "on_each_pair's_order": {"agree": 1, "disagree": 0}}, "all methods": {"on_each_member's_sign": {"agree": 2, "disagree": 0}, "on_each_pair's_order": {"agree": 1, "disagree": 0}}, "r²SCAN+rVV10 against rev-vdW-DF2": {"on_each_member's_sign": {"agree": 2, "disagree": 0}, "on_each_pair's_order": {"agree": 1, "disagree": 0}, "mean_difference": 62.5, "mean_absolute_difference_as_percent_of_the_mean_size": 11.2, "mean_absolute_difference_in_changes_between_members_as_percent_of_their_mean_size": 9.1}, "optB88-vdW against rev-vdW-DF2": {"on_each_member's_sign": {"agree": 2, "disagree": 0}, "on_each_pair's_order": {"agree": 1, "disagree": 0}, "mean_difference": -12.5, "mean_absolute_difference_as_percent_of_the_mean_size": 2.2, "mean_absolute_difference_in_changes_between_members_as_percent_of_their_mean_size": 9.1}, "RPBE against rev-vdW-DF2": {"on_each_member's_sign": {"agree": 2, "disagree": 0}, "on_each_pair's_order": {"agree": 1, "disagree": 0}, "mean_difference": 0.0, "mean_absolute_difference_as_percent_of_the_mean_size": 17.8, "mean_absolute_difference_in_changes_between_members_as_percent_of_their_mean_size": 72.7}}}, {"quantity": "the width of the film's window of self-limited growth up to 400 °C, in K (25 for each temperature in it)", "methods_and_checks": ["Our own mean-field simulations of thermal ALD on one face of the film, every 25 °C from 50 to 650 °C, with rate constants from plane-wave DFT: rev-vdW-DF2's structures and vibrations, and each functional's single points. Doses are 10 Pa of the precursor for 2 s and 100 Pa of each co-reactant for 10 s. optB88-vdW is close kin to rev-vdW-DF2, and RPBE has no dispersion, which can give a molecule a false barrier to landing. The model has only the film's own surface and buries free carbon only where a quantity says so, so it can miss the decomposition that ends a real window. It assumes that by-products never return, so that an uphill cycle can run, that a dose of Si or B limits itself, and that just one layer of a compound film can react in a cycle, and mixes freely. It also assumes that H and a co-reactant's own species don't crowd the precursor's, though in DFT's layers they do. Many windows rest on that, so a note gives rev-vdW-DF2's value with shared crowding where it differs. Each cycle has its own list of steps, whose choice can change a carbon-bearing precursor's growth hundreds of times, and decide whether there is any. A full layer can jam, since a step's products need their whole size in it, which can give a false lack of growth. Growth can be very sensitive to those sizes: making one residue 7% smaller cut one cycle's a hundredfold, and giving fragments that differ only in H their own sizes, in place of one, moved some onsets by over 200 K, in several functionals alike. Growth counts as the film's where it's near its composition, the precursor doesn't go on depositing with its residues, and no one foreign solid stays favoured, with over one atom a nm² of its foreign elements on the face, through all the doses (in unlimited growth, the precursor's) of the last cycle, or of most of the last ones where they swing. One usually is after some dose, so a real film may be impure. Growth doesn't count as self-limited where a longer dose of the precursor, or of a co-reactant with Al or Zn, was found to raise the deposit steeply, to several layers. All four functionals put every checked deposition from a halide, a carbonyl or RuO4 too far uphill, by about half of its enthalpy's mean size, so a lack of growth, or etching, may be false even where they agree. This model missed our pass mark against published processes (70% of each outcome right, and temperatures within 50 K, better than guessing their median and 75% in order). So did an earlier version, whose cases guided its changes. It ran at its own doses, on flat faces, and is fitted to no case, but wasn't built blind to any. Growth counted, self-limited or not, at any temperature that the paper tried, unless one foreign solid stayed favoured. The figures are rev-vdW-DF2's. Its new cases are too few for a pass. Of 6 processes that grew the metal, it grew it in 3, but all of those are just old cases with one more dose. In 6 that grew an oxide or a nitride, it grew no metal, but nothing else either. For 7 precursors, its temperatures of decomposition were a mean 219 K from the published ones (42% of the absolute temperature; +162 K with its sign), or 120 K (23%; +40 K) if their carbon can become graphite, against 85 K for guessing their median. Many of the published ones are only upper bounds, and one is disputed. On the old cases, which are no test of the changes, it grew the metal in 19 of the 24 that did (RPBE in 4, and rev-vdW-DF2 in 2 if every adsorbate crowds every other), and wrongly in 3 of the 11 that didn't. It was off by 78 K (16%; +58 K) in 18 lowest reported temperatures of growth, against 47 K for guessing, and by 267 K (50%; +255 K) in 8 of decomposition, or 126 K (24%; +37 K) with graphite, against 86 K. Temperatures outside 50 to 650 °C count as those ends, and without graphite 9 of the 15 precursors didn't decompose below 650 °C. Most of the processes that grew the metal burn the ligands of Ru, Rh or Ir, and none confirms the model's growth from a chloride, or of a silicide or an aluminide. The model also missed our pass mark on published processes for Co, Cu, Ni, Pt, W and four nitrides, with no silicide or aluminide among them. They were listed beforehand, but the model was then changed after runs on closely related cycles, and a few weren't calculated. In rev-vdW-DF2 it grew the metal in 13 of 15 that did (7 if every adsorbate crowds every other, and 4 in RPBE), though two of those were only a Cu precursor's own decomposition. The count stayed at 13 until more of nitrogen's steps were added, which made it 14, but that came after these results had been seen, so the gain is no test. It grew the metal in just 2 of 12 more that had been set aside as poorer tests. It grew a conducting nitride in 2 of 10 that did, and only from 450 °C. Of 28 that gave an oxide, another nitride or nothing, it wrongly grew the conductor in 11 (4 with that crowding), and nothing in 14. With O₂ or O₃ as the only co-reactant, all 12 processes of Co, Cu, Ni and W really gave oxides, but it gave the metal in 7. It was off by a mean 122 K (23% of the absolute temperature; +89 K with its sign) in 11 lowest reported temperatures of growth, most of all on the nitrides, against 79 K for guessing their median. In 11 temperatures of decomposition, many only bounds and none on Cu or Ni, it was off by 264 K (51%; +264 K), or 135 K (26%; +84 K) with graphite, against 66 K. Those figures count as 650 °C the 2 that didn't grow below that, and the 7 that didn't decompose (1 with graphite)."], "members": [{"member": "RuAl(100)", "note": "Any metal from the precursor by itself grows at this compound face's rates, though it would soon cover the face, so such growth may be false. The precursor's carbon has no sink in the model's main runs, so any that stays shuts the face, and limits the growth by assumption. A lack of deposition by the precursor alone, or a window's upper end, is therefore no sign that it's stable. In the other limit, if its carbon can also become graphite with no barrier, which may be too easy, the precursor alone first goes on depositing at 425 °C in rev-vdW-DF2. Only bare C atoms and chains become graphite, so any other fragments can jam the face, and delay that by over 100 K.", "rev-vdW-DF2": 0.0, "r²SCAN+rVV10": 0.0, "optB88-vdW": 0.0, "RPBE": 0.0}, {"member": "RuAl(110)", "note": "Any metal from the precursor by itself grows at this compound face's rates, though it would soon cover the face, so such growth may be false. The precursor's carbon has no sink in the model's main runs, so any that stays shuts the face, and limits the growth by assumption. A lack of deposition by the precursor alone, or a window's upper end, is therefore no sign that it's stable. In the other limit, if its carbon can also become graphite with no barrier, which may be too easy, the precursor alone first goes on depositing at 150 °C in rev-vdW-DF2. Only bare C atoms and chains become graphite, so any other fragments can jam the face, and delay that by over 100 K.", "rev-vdW-DF2": 0.0, "r²SCAN+rVV10": 0.0, "optB88-vdW": 0.0, "RPBE": 0.0}], "agreement": {"margin": 25.0, "all methods but RPBE": {"on_each_member's_sign": {"agree": 0, "disagree": 0, "too_close_to_tell": 2}, "on_each_pair's_order": {"agree": 0, "disagree": 0, "too_close_to_tell": 1}}, "all methods": {"on_each_member's_sign": {"agree": 0, "disagree": 0, "too_close_to_tell": 2}, "on_each_pair's_order": {"agree": 0, "disagree": 0, "too_close_to_tell": 1}}, "r²SCAN+rVV10 against rev-vdW-DF2": {"on_each_member's_sign": {"agree": 0, "disagree": 0, "too_close_to_tell": 2}, "on_each_pair's_order": {"agree": 0, "disagree": 0, "too_close_to_tell": 1}, "mean_difference": 0.0, "mean_absolute_difference_as_percent_of_the_mean_size": null, "mean_absolute_difference_in_changes_between_members_as_percent_of_their_mean_size": null}, "optB88-vdW against rev-vdW-DF2": {"on_each_member's_sign": {"agree": 0, "disagree": 0, "too_close_to_tell": 2}, "on_each_pair's_order": {"agree": 0, "disagree": 0, "too_close_to_tell": 1}, "mean_difference": 0.0, "mean_absolute_difference_as_percent_of_the_mean_size": null, "mean_absolute_difference_in_changes_between_members_as_percent_of_their_mean_size": null}, "RPBE against rev-vdW-DF2": {"on_each_member's_sign": {"agree": 0, "disagree": 0, "too_close_to_tell": 2}, "on_each_pair's_order": {"agree": 0, "disagree": 0, "too_close_to_tell": 1}, "mean_difference": 0.0, "mean_absolute_difference_as_percent_of_the_mean_size": null, "mean_absolute_difference_in_changes_between_members_as_percent_of_their_mean_size": null}}}]}